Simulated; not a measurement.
{"formula": "Rb3As5O9", "space_group": "P31m", "property": "band gap", "method": {"name": "HSE06, without phonons or spin–orbit coupling, but for the values that name the coupling", "program": "dft", "known_error": "In our tests on crystals other than halides to which it gave 4 to 6 eV, HSE06 missed 14 measured band gaps by 0.4 eV on average, nearly always too narrow, and 28 edges of absorption by as much, either way."}, "values": {"band_gap_eV": 4.35, "gap_type": "indirect", "valence_top_at": "Γ", "conduction_bottom_at": "A", "least_direct_gap_eV": 4.39, "least_direct_gap_at": "A", "band_gap_with_spin_orbit_eV": 4.35}, "structure": {"cell": {"a": 8.431, "c": 5.754}, "sites": [["Rb", "3c", 0.3823, 0, 0], ["As", "2b", "1/3", "2/3", 0.4819], ["As", "3c", 0.7457, 0, 0.5118], ["O", "3c", 0.6816, 0, 0.2357], ["O", "6d", 0.1874, 0.7212, 0.6469]], "relaxed_in": "r²SCAN", "starting_structure": "a guess, made by putting other elements into another crystal's structure, and relaxing or resizing it with learned potentials"}, "ground_state": {"method": "r²SCAN", "program": "dft", "energy_above_hull_meV_per_atom": 7, "band_gap_eV": 3.57, "magnetic_order": "none"}, "notes_on_the_results": {"notes": ["Spin–orbit coupling doesn't change the gap in r²SCAN on this structure, and so is taken not to change HSE06's."]}, "run_times": {"this_property": ["HSE06 single point (17 atoms, 24 k-points): 28 s on 16 vCPUs (Intel Xeon).", "r²SCAN+SOC single point with band energies (17 atoms, 36 k-points, with a search for the band edges over many further k-points): 51 s on 16 vCPUs (Intel Xeon).", "Together these used 21 vCPU-minutes.", "Of these, the runs added for a study of the band edges with spin–orbit coupling (methods run: r²SCAN+SOC) used 14 vCPU-minutes.", "A calculation may also rest on runs that weren't added for it."]}}